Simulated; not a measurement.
{"formula": "Cs2AgAcCl6", "space_group": "Fm-3m", "property": "effective masses", "method": {"name": "r²SCAN+rVV10 without spin–orbit coupling or phonons, as the bare bands' conductivity masses, averaged over each edge's carriers at 300 K", "program": "The DFT code and BoltzTraP2 26.3.1", "known_error": "In our tests against HSE06 with spin–orbit coupling, r²SCAN's mean masses were 8% off for the electrons of 12 semiconductors and 13% off for the holes of nine, which were mostly too light."}, "notes": ["The distance to the next band is the least at one k-point, among the states within 0.1 eV of the edge.", "Spin–orbit coupling on its heavy atoms can change the masses markedly.", "Spin–orbit coupling splits a degenerate valence top, and in our tests on nine cubic crystals made the holes' density-of-states mass 1.8 times lighter.", "The remaining notes are on the crystal's structure and ground state.", "r²SCAN+rVV10 puts Cu's and Ag's filled d levels too high, so such a compound's gap is typically 1 to 2 eV too narrow, and can close."], "structure": {"cell": {"a": 11.05}, "sites": [["Cs", "8c", 0.25, 0.25, 0.25], ["Ag", "4a", 0, 0, 0], ["Ac", "4b", 0.5, 0.5, 0.5], ["Cl", "24e", 0.2434, 0, 0]], "relaxed_in": "r²SCAN+rVV10", "starting_structure": "a guess, made by putting other elements into another crystal's structure, and relaxing or resizing it with learned potentials"}, "values": {"electron_mass_mₑ": 0.39, "electron_density_of_states_mass_mₑ": 0.38, "effective_density_of_conduction_states_at_300_K_per_cm3": 6e+18, "conduction_bottom_at": "Γ", "distance_to_the_next_conduction_band_eV": 0.73, "hole_mass_mₑ": 1.1, "hole_density_of_states_mass_mₑ": 8.7, "effective_density_of_valence_states_at_300_K_per_cm3": 6.4e+20, "valence_top_at": "L", "distance_to_the_next_valence_band_eV": 0.0}, "ground_state": {"method": "r²SCAN+rVV10", "program": "dft", "energy_above_hull_meV_per_atom": 62, "magnetic_order": "none"}, "notes_on_the_results": {"notes": ["Two bands meet at the valence top, to within 5 meV."]}, "run_times": {"this_property": ["r²SCAN+rVV10 single point with band energies, 2 runs (10 atoms, 3×3×3 k-mesh): 15 s (bands at 16 k-points) and 25 s (bands at 1 k-point) on 4 vCPUs.", "r²SCAN+rVV10 single point with band energies, 5 runs (10 atoms, 3×3×3 k-mesh): from 15 s (bands at 92 k-points) to 44 s (bands at 320 k-points) on 16 vCPUs (Intel Xeon), summing to 2.4 min.", "BoltzTraP2, band interpolation and Boltzmann transport (10 atoms, 3 bands, 394 irreducible k-points): 11 s on 4 vCPUs (AMD EPYC).", "Together these used 42 vCPU-minutes."]}}